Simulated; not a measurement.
{"subject": "Diffusion of Cu's own atoms along the Σ11 (113)[1-10] symmetric tilt boundary of Cu (fcc)", "series": ["Solutes and the host's own atoms diffusing along the Σ11 (113)[1-10] symmetric tilt boundary of Cu (fcc), in which the moving element changes", "Diffusion of the host's own atoms along grain boundaries of Cu (fcc), in which the boundary changes", "Diffusion of the host's own atoms along the Σ11 (113)[1-10] symmetric tilt boundary of metals, in which the host changes"], "method": "Plane-wave PAW r²SCAN, at a cutoff of 450 eV, with no spin–orbit coupling, zero-point energy, tunnelling or entropy. The periodic cell has 176 sites and one defect, 9.8 Å from its images. Its size is fixed, as are the atoms at its second boundary, 12.0 Å away. The perfect crystal's cell has 108 sites, and meshes that are about as dense. A learned potential proposed the defect's forms and the hops between them, some of several atoms at once, within about 4.5 Å of the boundary. An optimiser of ours then relaxed on r²SCAN's forces the forms that might be lowest, and the forms and saddles of the lowest routes, aiming at 0.03 eV/Å, on 4 k-points and with a Gaussian smearing of 0.25 eV. Those runs had no spin. Each relaxed hop was traced from end to end, in steps that move no atom by more than about 1 Å, so a short one may have no points but its ends and its top. No frequencies were calculated. Each energy is a single point on 30 k-points, with a search for lower electronic states, extrapolated from a smearing of 0.15 eV. There the program solves a few k-points and interpolates to the rest, and the search's trials take a coarser mesh. The other methods are such single points on r²SCAN's deciding structures, on 30 k-points, scaled to their own volume of Cu: PBEsol (360 eV, lengths × 0.9964) and RPBE (360 eV, lengths × 1.0269). Lengths, charges and moments are r²SCAN's. A route is a chain of hops that carries the defect on without end, at least partly along the named direction, and its migration barrier is its highest point over that defect's lowest form. An activation energy adds the cost of forming that defect, with the host's atoms taken from or given to the perfect crystal.", "known_errors": "In random cases without a gap, a second search, twice as hard and on another potential, changed the easiest direction's value by 0.03 eV on average (2% of the mean value), and by over 0.1 eV in 4 of 32, and the other direction's by 0.02 eV on average (1% of the mean value), and by over 0.1 eV in 3 of 32. In tests, mostly of metals' grain boundaries, a new search in a cell of about twice the area changed the easiest direction's value by 0.15 eV on average (8% of the mean value), and by over 0.1 eV in 7 of 12, and the other direction's by 0.13 eV on average (6% of the mean value), and by over 0.1 eV in 3 of 11. One ordered boundary or interface at 0 K isn't a real one, which is more disordered and has many routes.", "lab_check": "This sort missed its lab check, of activation energies in metals. Differences between guests in one metal were off by 0.41 eV, or 148% of their measured size. Differences between metals' self-diffusion were off by 0.50 eV, or 54% of their measured size. Most guests' measurements are of the triple product, which includes segregation, and were compared with the route's top over the guest in the perfect crystal. The median of three of our higher-energy boundaries stood for a polycrystal. Each was taken in its easiest direction, though a real polycrystal needs the harder ones too.", "clean_boundary": {"method": "r²SCAN", "crystal": "fcc", "sigma": 11, "disorientation_deg": 50.48, "energy_J_m2": 0.348, "excess_volume_A": 0.14, "work_of_separation_J_m2": 3.36, "roomiest_hole_radius_A": 1.92, "roomiest_hole_radius_in_the_bulk_A": 1.79, "repeat_in_coincidence_cells": 1, "found_by": "A search of 2,376 trials on interatomic potentials, ranked by the learned PET-MAD, varied the grains' slide, the boundary's number of atoms and its repeat, at the crystal's composition. r²SCAN relaxed the lowest candidates, and this is the lowest of those that ended soundly, or the simplest that ties with it."}, "in_the_perfect_crystal": [{"defect": "the Cu vacancy", "searched": {"PET-MAD": {"starts": 5, "forms": 1, "paths": 1}, "r²SCAN": {"forms": 1, "paths": 1}}, "forms": [{"form": "A", "emptiest_Cu_site_before_it_was_emptied": {"neighbours_A": {"Cu": [2.53, 2.53, 2.53, 2.53, 2.53, 2.53, 2.53, 2.53, 2.53, 2.53, 2.53, 2.53]}, "next_atom_beyond_those_A": 3.58, "Voronoi_volume_A3": 11.4}, "nearest_atom_to_that_site_now_A": 2.5, "over_the_lowest_form_eV": {"r²SCAN": 0.0}}], "formation_energy_eV": {"r²SCAN": 1.16, "PBEsol": 1.26, "RPBE": 1.01}, "main_hops": [{"hop": 1, "between_forms": ["A", "A"], "atoms_that_move_A": [["Cu", 2.47]], "Cu_at_the_top": {"neighbours_A": {"Cu": [2.34, 2.34, 2.34, 2.34, 2.71, 2.72, 2.72, 2.72]}, "next_atom_beyond_those_A": 3.31, "Voronoi_volume_A3": 14.4, "Bader_charge_e": 0.08}, "top_over_its_two_ends_eV": {"r²SCAN": [0.8, 0.8]}, "top_over_the_lowest_form_eV": {"r²SCAN": 0.8}}], "lowest_route_in_any_direction": {"hops_in_a_repeat": 1, "repeat_A": 2.53, "highest_hop": 1, "migration_barrier_eV": {"r²SCAN": 0.8, "PBEsol": 0.81, "RPBE": 0.69}}}, {"defect": "the Cu interstitial", "searched": {"PET-MAD": {"starts": 36, "forms": 2, "paths": 381}, "r²SCAN": {"forms": 1, "paths": 1, "further_tops_looked_at": 4}}, "forms": [{"form": "A", "Cu_atom_farthest_off_a_site": {"neighbours_A": {"Cu": [2.1, 2.23, 2.23, 2.23, 2.23, 2.5, 2.64, 2.64, 2.64, 2.64]}, "next_atom_beyond_those_A": 3.61, "Voronoi_volume_A3": 10.1, "from_the_nearest_Cu_site_A": 1.05, "Bader_charge_e": -0.12}, "host_atoms_well_off_their_sites": 2, "over_the_lowest_form_eV": {"r²SCAN": 0.0}}], "formation_energy_eV": {"r²SCAN": 3.5, "PBEsol": 3.62, "RPBE": 3.05}, "main_hops": [{"hop": 1, "between_forms": ["A", "A"], "atoms_that_move_A": [["Cu", 1.7], ["Cu", 1.7], ["Cu", 1.02], ["Cu", 1.01]], "Cu_at_the_top": {"neighbours_A": {"Cu": [2.13, 2.14, 2.21, 2.21, 2.32, 2.32, 2.59, 2.59]}, "next_atom_beyond_those_A": 3.11, "Voronoi_volume_A3": 10.1, "Bader_charge_e": -0.12}, "top_over_its_two_ends_eV": {"r²SCAN": [0.13, 0.13]}, "top_over_the_lowest_form_eV": {"r²SCAN": 0.13}}], "lowest_route_in_any_direction": {"hops_in_a_repeat": 2, "repeat_A": 7.15, "highest_hop": 1, "migration_barrier_eV": {"r²SCAN": 0.13, "PBEsol": 0.14, "RPBE": 0.12}}}], "at_the_boundary": [{"defect": "the Cu vacancy", "searched": {"PET-MAD": {"starts": 25, "forms": 5, "paths": 17}, "r²SCAN": {"forms": 5, "paths": 3}}, "forms": [{"form": "A", "emptiest_Cu_site_before_it_was_emptied": {"height_A": 1.19, "neighbours_A": {"Cu": [2.39, 2.49, 2.51, 2.51, 2.51, 2.51, 2.53, 2.53, 2.57, 2.59, 2.59]}, "next_atom_beyond_those_A": 3.48, "Voronoi_volume_A3": 11.8}, "nearest_atom_to_that_site_now_A": 2.2, "over_the_lowest_form_eV": {"r²SCAN": 0.0}}, {"form": "B", "emptiest_Cu_site_before_it_was_emptied": {"height_A": 3.33, "neighbours_A": {"Cu": [2.51, 2.51, 2.51, 2.52, 2.52, 2.52, 2.52, 2.53, 2.53, 2.54, 2.54, 2.55]}, "next_atom_beyond_those_A": 3.55, "Voronoi_volume_A3": 11.4}, "nearest_atom_to_that_site_now_A": 2.44, "over_the_lowest_form_eV": {"r²SCAN": 0.14}}, {"form": "C", "emptiest_Cu_site_before_it_was_emptied": {"height_A": 4.37, "neighbours_A": {"Cu": [2.51, 2.52, 2.52, 2.53, 2.53, 2.53, 2.53, 2.53, 2.53, 2.54, 2.54, 2.54]}, "next_atom_beyond_those_A": 3.53, "Voronoi_volume_A3": 11.4}, "nearest_atom_to_that_site_now_A": 2.46, "over_the_lowest_form_eV": {"r²SCAN": 0.16}}, {"form": "D", "emptiest_Cu_site_before_it_was_emptied": {"height_A": 2.2, "neighbours_A": {"Cu": [2.49, 2.51, 2.51, 2.53, 2.53, 2.54, 2.54, 2.54, 2.54, 2.55, 2.57, 2.57]}, "next_atom_beyond_those_A": 3.55, "Voronoi_volume_A3": 11.5}, "nearest_atom_to_that_site_now_A": 2.4, "over_the_lowest_form_eV": {"r²SCAN": 0.19}}, {"form": "E", "emptiest_Cu_site_before_it_was_emptied": {"height_A": 0.0, "neighbours_A": {"Cu": [2.53, 2.53, 2.57, 2.57, 2.57, 2.57, 2.57, 2.57, 2.59, 2.59, 2.59, 2.59]}, "next_atom_beyond_those_A": 3.6, "Voronoi_volume_A3": 12.1}, "nearest_atom_to_that_site_now_A": 2.46, "over_the_lowest_form_eV": {"r²SCAN": 0.28}}], "formation_energy_eV": {"r²SCAN": 1.0, "PBEsol": 1.1, "RPBE": 0.85}, "main_hops": [{"hop": 1, "between_forms": ["A", "A"], "atoms_that_move_A": [["Cu", 2.43]], "Cu_at_the_top": {"height_A": 1.0, "neighbours_A": {"Cu": [2.36, 2.38, 2.39, 2.45, 2.45, 2.69, 2.7, 2.77, 2.77]}, "next_atom_beyond_those_A": 3.35, "Voronoi_volume_A3": 14.1, "Bader_charge_e": 0.05}, "top_over_its_two_ends_eV": {"r²SCAN": [0.27, 0.27]}, "top_over_the_lowest_form_eV": {"r²SCAN": 0.27}}, {"hop": 2, "between_forms": ["A", "D"], "atoms_that_move_A": [["Cu", 2.35]], "Cu_at_the_top": {"height_A": 1.6, "neighbours_A": {"Cu": [2.36, 2.36, 2.37, 2.37, 2.67, 2.67, 2.74, 2.74, 2.75]}, "next_atom_beyond_those_A": 3.3, "Voronoi_volume_A3": 14.1, "Bader_charge_e": 0.06}, "top_over_its_two_ends_eV": {"r²SCAN": [0.6, 0.41]}, "top_over_the_lowest_form_eV": {"r²SCAN": 0.6}}, {"hop": 3, "between_forms": ["A", "D"], "atoms_that_move_A": [["Cu", 2.43]], "Cu_at_the_top": {"height_A": 1.62, "neighbours_A": {"Cu": [2.35, 2.35, 2.36, 2.36, 2.64, 2.78, 2.81, 2.81]}, "next_atom_beyond_those_A": 3.19, "Voronoi_volume_A3": 14.5, "Bader_charge_e": 0.07}, "top_over_its_two_ends_eV": {"r²SCAN": [0.74, 0.55]}, "top_over_the_lowest_form_eV": {"r²SCAN": 0.74}}], "lowest_route_along_[1-10]": {"hops_in_a_repeat": 1, "repeat_A": {"[1-10]": 2.53, "[33-2]": 0.0}, "highest_hop": 1, "migration_barrier_eV": {"r²SCAN": 0.27, "PBEsol": 0.27, "RPBE": 0.23}}, "lowest_route_along_[33-2]": {"hops_in_a_repeat": 2, "repeat_A": {"[1-10]": 1.26, "[33-2]": 4.19}, "highest_hop": 3, "migration_barrier_eV": {"r²SCAN": 0.74, "PBEsol": 0.74, "RPBE": 0.63}}}, {"defect": "the Cu interstitial", "searched": {"PET-MAD": {"starts": 58, "forms": 4, "paths": 26}, "r²SCAN": {"forms": 4, "paths": 1, "further_tops_looked_at": 1}}, "forms": [{"form": "A", "Cu_atom_farthest_off_a_site": {"height_A": 0.0, "neighbours_A": {"Cu": [2.22, 2.22, 2.23, 2.23, 2.23, 2.24, 2.44, 2.44, 2.71]}, "next_atom_beyond_those_A": 3.53, "Voronoi_volume_A3": 9.6, "from_the_nearest_Cu_site_A": 1.88, "Bader_charge_e": -0.18}, "host_atoms_well_off_their_sites": 1, "over_the_lowest_form_eV": {"r²SCAN": 0.0}}, {"form": "B", "Cu_atom_farthest_off_a_site": {"height_A": 3.35, "neighbours_A": {"Cu": [2.11, 2.23, 2.23, 2.24, 2.24, 2.46, 2.62, 2.63, 2.64, 2.71]}, "next_atom_beyond_those_A": 3.58, "Voronoi_volume_A3": 10.1, "from_the_nearest_Cu_site_A": 1.11, "Bader_charge_e": -0.12}, "host_atoms_well_off_their_sites": 2, "over_the_lowest_form_eV": {"r²SCAN": 1.37}}, {"form": "C", "Cu_atom_farthest_off_a_site": {"height_A": 3.91, "neighbours_A": {"Cu": [2.11, 2.19, 2.24, 2.25, 2.26, 2.44, 2.54, 2.63]}, "next_atom_beyond_those_A": 2.73, "Voronoi_volume_A3": 10.2, "from_the_nearest_Cu_site_A": 1.13, "Bader_charge_e": -0.12}, "host_atoms_well_off_their_sites": 2, "over_the_lowest_form_eV": {"r²SCAN": 1.46}}], "formation_energy_eV": {"r²SCAN": 2.01, "PBEsol": 2.09, "RPBE": 1.76}, "main_hops": [{"hop": 1, "between_forms": ["A", "A"], "atoms_that_move_A": [["Cu", 2.14], ["Cu", 1.85], ["Cu", 1.81]], "Cu_at_the_top": {"height_A": 0.79, "neighbours_A": {"Cu": [2.2, 2.21, 2.22, 2.32, 2.42, 2.44, 2.51, 2.56, 2.71]}, "next_atom_beyond_those_A": 3.16, "Voronoi_volume_A3": 10.9, "Bader_charge_e": -0.09}, "top_over_its_two_ends_eV": {"r²SCAN": [0.55, 0.55]}, "top_over_the_lowest_form_eV": {"r²SCAN": 0.55}}], "lowest_route_along_[1-10]": {"hops_in_a_repeat": 1, "repeat_A": {"[1-10]": 3.79, "[33-2]": 4.19}, "highest_hop": 1, "migration_barrier_eV": {"r²SCAN": 0.55, "PBEsol": 0.56, "RPBE": 0.48}}, "lowest_route_along_[33-2]": {"hops_in_a_repeat": 1, "repeat_A": {"[1-10]": 3.79, "[33-2]": 4.19}, "highest_hop": 1, "migration_barrier_eV": {"r²SCAN": 0.55, "PBEsol": 0.56, "RPBE": 0.48}}}], "result": {"in the perfect crystal": {"carried_in_r²SCAN_by": "the Cu vacancy", "activation_energy_eV": {"r²SCAN": 1.96, "PBEsol": 2.07, "RPBE": 1.69}}, "along [1-10]": {"carried_in_r²SCAN_by": "the Cu vacancy", "activation_energy_eV": {"r²SCAN": 1.27, "PBEsol": 1.37, "RPBE": 1.08}}, "along [33-2]": {"carried_in_r²SCAN_by": "the Cu vacancy", "activation_energy_eV": {"r²SCAN": 1.74, "PBEsol": 1.84, "RPBE": 1.49}}, "easiest_direction_less_the_perfect_crystal_eV": {"r²SCAN": -0.69, "PBEsol": -0.7, "RPBE": -0.61}, "agreement": "The methods agree on the sign. In r²SCAN, PBEsol and RPBE the activation energy is lower along the boundary. They span 0.09 eV, or 13% of the largest.", "log10_rates": {"about": "The common logarithm of (kT/h) exp(−E/kT), per second, with that activation energy as E. The prefactor is assumed, and entropies and correlation are left out, so it may be off by a few powers of ten.", "at_100_C": {"easiest direction": {"r²SCAN": -4.3, "PBEsol": -5.6, "RPBE": -1.7, "spread": 3.9}, "perfect crystal": {"r²SCAN": -13.6, "PBEsol": -15.1, "RPBE": -9.9, "spread": 5.2}}, "at_400_C": {"easiest direction": {"r²SCAN": 3.6, "PBEsol": 2.9, "RPBE": 5.1, "spread": 2.2}, "perfect crystal": {"r²SCAN": -1.5, "PBEsol": -2.4, "RPBE": 0.5, "spread": 2.9}}}}, "structures": {"of": "the Cu vacancy, at the boundary, relaxed in r²SCAN", "cell_A": [[5.0567, -8.3857, 0.0], [5.0567, 8.3857, 0.0], [0.0, 0.0, 24.0057]], "boundary_at_z_A": 12.0, "symbols": "Cu Cu Cu Cu Cu Cu Cu Cu Cu Cu Cu Cu Cu Cu Cu Cu Cu Cu Cu Cu Cu Cu Cu Cu Cu Cu Cu Cu Cu Cu Cu Cu Cu Cu Cu Cu Cu Cu Cu Cu Cu Cu Cu Cu Cu Cu Cu Cu Cu Cu Cu Cu Cu Cu Cu Cu Cu Cu Cu Cu Cu Cu Cu Cu Cu Cu Cu Cu Cu Cu Cu Cu Cu Cu Cu Cu Cu Cu Cu Cu Cu Cu Cu Cu Cu Cu Cu Cu Cu Cu Cu Cu Cu Cu Cu Cu Cu Cu Cu Cu Cu Cu Cu Cu Cu Cu Cu Cu Cu Cu Cu Cu Cu Cu Cu Cu Cu Cu Cu Cu Cu Cu Cu Cu Cu Cu Cu Cu Cu Cu Cu Cu Cu Cu Cu Cu Cu Cu Cu Cu Cu Cu Cu Cu Cu Cu Cu Cu Cu Cu Cu Cu Cu Cu Cu Cu Cu Cu Cu Cu Cu Cu Cu Cu Cu Cu Cu Cu Cu Cu Cu Cu Cu Cu Cu", "lowest_form_A": [[3.16, 2.12, 0.0], [1.9, 0.2, 1.2], [1.9, 0.2, 22.81], [5.69, 2.12, 0.0], [4.42, 0.2, 1.2], [4.42, 0.2, 22.81], [6.95, 6.31, 0.0], [5.69, 4.39, 1.2], [5.69, 4.39, 22.81], [6.95, -2.08, 0.0], [5.69, -4.0, 1.2], [5.69, -4.0, 22.81], [8.22, 2.12, 0.0], [6.95, 0.2, 1.2], [6.95, 0.2, 22.81], [9.48, 6.31, 0.0], [8.22, 4.39, 1.2], [8.22, 4.39, 22.81], [9.48, -2.08, 0.0], [8.22, -4.0, 1.2], [8.22, -4.0, 22.81], [10.75, 2.12, 0.0], [9.48, 0.2, 1.2], [9.48, 0.2, 22.81], [1.9, 2.47, 2.21], [0.64, 0.57, 3.33], [3.16, 2.85, 4.38], [1.9, 0.95, 5.49], [1.91, 3.23, 6.55], [0.65, 1.34, 7.65], [3.16, 3.62, 8.71], [1.92, 1.76, 9.84], [0.65, 2.04, 12.0], [1.92, 3.99, 13.0], [1.92, 1.73, 14.17], [3.16, 3.62, 15.28], [0.65, 1.33, 16.36], [1.91, 3.24, 17.45], [1.9, 0.95, 18.52], [3.16, 2.85, 19.62], [0.64, 0.57, 20.67], [1.9, 2.47, 21.8], [4.43, 2.47, 2.21], [3.16, 0.57, 3.33], [5.69, 2.85, 4.38], [4.43, 0.95, 5.48], [4.43, 3.23, 6.54], [3.17, 1.34, 7.65], [5.7, 3.61, 8.7], [4.44, 1.71, 9.8], [4.4, 3.98, 10.82], [3.2, 2.05, 12.0], [4.45, 3.98, 13.19], [4.45, 1.71, 14.2], [5.7, 3.61, 15.33], [3.17, 1.33, 16.36], [4.43, 3.23, 17.46], [4.43, 0.95, 18.52], [5.69, 2.85, 19.62], [3.16, 0.57, 20.67], [4.42, 2.47, 21.8], [5.69, 6.66, 2.21], [4.43, 4.76, 3.33], [6.96, 7.04, 4.38], [5.7, 5.14, 5.48], [5.7, 7.42, 6.54], [4.43, 5.52, 7.64], [6.97, 7.8, 8.69], [5.7, 5.89, 9.81], [5.71, 8.18, 10.81], [4.44, 6.25, 12.0], [5.71, 8.17, 13.2], [5.71, 5.9, 14.2], [6.97, 7.81, 15.32], [4.43, 5.52, 16.36], [5.7, 7.42, 17.46], [5.7, 5.14, 18.52], [6.96, 7.04, 19.62], [4.43, 4.76, 20.68], [5.69, 6.66, 21.8], [5.69, -1.72, 2.21], [4.43, -3.63, 3.33], [6.96, -1.35, 4.38], [5.7, -3.25, 5.48], [5.7, -0.97, 6.53], [4.45, -2.87, 7.64], [6.97, -0.6, 8.68], [5.73, -2.5, 9.82], [5.7, -0.21, 10.8], [4.46, -2.13, 12.0], [5.71, -0.21, 13.19], [5.72, -2.5, 14.18], [6.97, -0.59, 15.32], [4.45, -2.87, 16.36], [5.7, -0.96, 17.47], [5.7, -3.25, 18.53], [6.96, -1.34, 19.63], [4.43, -3.63, 20.68], [5.69, -1.72, 21.8], [6.95, 2.47, 2.21], [5.69, 0.57, 3.33], [8.22, 2.85, 4.38], [6.96, 0.94, 5.48], [6.96, 3.23, 6.55], [5.7, 1.32, 7.64], [8.24, 3.61, 8.69], [6.97, 1.7, 9.8], [6.98, 3.98, 10.81], [5.72, 2.07, 12.0], [6.97, 3.98, 13.2], [6.98, 1.71, 14.2], [8.24, 3.61, 15.32], [5.7, 1.33, 16.37], [6.96, 3.23, 17.47], [6.96, 0.95, 18.53], [8.23, 2.85, 19.62], [5.69, 0.57, 20.67], [6.96, 2.47, 21.8], [8.22, 6.66, 2.21], [6.96, 4.76, 3.33], [9.48, 7.04, 4.38], [8.23, 5.14, 5.48], [8.23, 7.42, 6.54], [6.97, 5.52, 7.65], [9.5, 7.8, 8.68], [8.25, 5.9, 9.81], [8.23, 8.18, 10.81], [6.98, 6.26, 12.0], [8.24, 8.17, 13.2], [8.24, 5.9, 14.2], [9.5, 7.8, 15.32], [6.97, 5.52, 16.37], [8.23, 7.42, 17.47], [8.23, 5.14, 18.52], [9.49, 7.04, 19.63], [6.96, 4.76, 20.67], [8.22, 6.66, 21.8], [8.22, -1.72, 2.21], [6.96, -3.62, 3.33], [9.49, -1.34, 4.38], [8.23, -3.25, 5.48], [8.23, -0.97, 6.53], [6.97, -2.87, 7.64], [9.5, -0.59, 8.68], [8.22, -2.51, 9.82], [8.24, -0.21, 10.8], [6.98, -2.1, 11.98], [8.24, -0.21, 13.19], [8.23, -2.5, 14.18], [9.5, -0.59, 15.32], [6.97, -2.86, 16.37], [8.23, -0.96, 17.47], [8.22, -3.25, 18.53], [9.49, -1.34, 19.63], [6.96, -3.63, 20.68], [8.22, -1.72, 21.8], [9.48, 2.47, 2.21], [8.22, 0.57, 3.33], [10.75, 2.85, 4.38], [9.49, 0.95, 5.48], [9.49, 3.23, 6.54], [8.23, 1.32, 7.64], [10.78, 3.62, 8.71], [9.51, 1.71, 9.8], [9.55, 3.98, 10.81], [8.24, 2.07, 12.0], [9.5, 3.98, 13.19], [9.5, 1.71, 14.2], [10.78, 3.62, 15.28], [8.23, 1.33, 16.37], [9.5, 3.23, 17.46], [9.49, 0.95, 18.52], [10.75, 2.85, 19.62], [8.22, 0.57, 20.67], [9.48, 2.47, 21.8]], "top_of_the_easiest_route_A": [[3.16, 2.12, 0.0], [1.9, 0.2, 1.2], [1.9, 0.2, 22.81], [5.69, 2.12, 0.0], [4.42, 0.2, 1.2], [4.42, 0.2, 22.81], [6.95, 6.31, 0.0], [5.69, 4.39, 1.2], [5.69, 4.39, 22.81], [6.95, -2.08, 0.0], [5.69, -4.0, 1.2], [5.69, -4.0, 22.81], [8.22, 2.12, 0.0], [6.95, 0.2, 1.2], [6.95, 0.2, 22.81], [9.48, 6.31, 0.0], [8.22, 4.39, 1.2], [8.22, 4.39, 22.81], [9.48, -2.08, 0.0], [8.22, -4.0, 1.2], [8.22, -4.0, 22.81], [10.75, 2.12, 0.0], [9.48, 0.2, 1.2], [9.48, 0.2, 22.81], [1.9, 2.47, 2.2], [0.64, 0.58, 3.33], [3.17, 2.86, 4.37], [1.91, 0.97, 5.48], [1.91, 3.25, 6.52], [0.67, 1.36, 7.65], [3.18, 3.66, 8.64], [1.94, 1.81, 9.87], [0.65, 2.03, 12.01], [1.9, 3.93, 13.1], [1.91, 1.67, 14.21], [3.18, 3.58, 15.27], [0.65, 1.3, 16.37], [1.92, 3.21, 17.45], [1.91, 0.93, 18.52], [3.17, 2.84, 19.62], [0.64, 0.56, 20.67], [1.9, 2.47, 21.8], [4.43, 2.47, 2.2], [3.16, 0.58, 3.33], [5.7, 2.86, 4.38], [4.43, 0.97, 5.48], [4.44, 3.25, 6.53], [3.18, 1.36, 7.66], [5.68, 3.64, 8.71], [4.43, 1.81, 9.87], [3.18, 4.01, 11.01], [3.19, 1.89, 12.09], [4.47, 3.93, 13.09], [4.46, 1.67, 14.21], [5.7, 3.58, 15.3], [3.18, 1.3, 16.36], [4.44, 3.21, 17.45], [4.44, 0.93, 18.52], [5.69, 2.84, 19.62], [3.17, 0.56, 20.67], [4.43, 2.47, 21.8], [5.69, 6.67, 2.2], [4.43, 4.77, 3.32], [6.96, 7.06, 4.38], [5.71, 5.16, 5.47], [5.71, 7.45, 6.53], [4.45, 5.55, 7.61], [6.98, 7.83, 8.69], [5.69, 5.89, 9.8], [5.72, 8.18, 10.8], [4.44, 6.21, 11.95], [5.72, 8.14, 13.19], [5.7, 5.86, 14.18], [6.97, 7.77, 15.33], [4.44, 5.49, 16.35], [5.7, 7.4, 17.47], [5.7, 5.12, 18.52], [6.96, 7.03, 19.63], [4.43, 4.75, 20.68], [5.69, 6.66, 21.8], [5.69, -1.72, 2.21], [4.43, -3.62, 3.33], [6.96, -1.33, 4.38], [5.7, -3.23, 5.47], [5.7, -0.94, 6.53], [4.44, -2.85, 7.64], [6.96, -0.55, 8.66], [5.73, -2.49, 9.8], [5.71, -0.2, 10.8], [4.46, -2.15, 11.99], [5.72, -0.25, 13.18], [5.73, -2.53, 14.18], [6.98, -0.62, 15.31], [4.45, -2.9, 16.37], [5.71, -0.99, 17.47], [5.7, -3.27, 18.52], [6.96, -1.36, 19.63], [4.43, -3.64, 20.67], [5.69, -1.73, 21.8], [6.96, 2.47, 2.21], [5.69, 0.58, 3.33], [8.22, 2.86, 4.38], [6.96, 0.97, 5.48], [6.97, 3.25, 6.55], [5.69, 1.36, 7.66], [8.24, 3.62, 8.7], [6.96, 1.72, 9.8], [6.94, 3.98, 10.82], [5.73, 2.03, 12.01], [6.98, 3.95, 13.2], [6.98, 1.67, 14.2], [8.24, 3.57, 15.33], [5.71, 1.3, 16.37], [6.96, 3.21, 17.46], [6.97, 0.93, 18.53], [8.23, 2.83, 19.62], [5.69, 0.56, 20.68], [6.96, 2.47, 21.8], [8.22, 6.67, 2.2], [6.96, 4.77, 3.33], [9.49, 7.06, 4.38], [8.23, 5.16, 5.48], [8.23, 7.44, 6.54], [6.97, 5.54, 7.64], [9.5, 7.83, 8.69], [8.24, 5.9, 9.81], [8.24, 8.17, 10.81], [6.97, 6.23, 12.0], [8.25, 8.1, 13.22], [8.24, 5.85, 14.21], [9.51, 7.76, 15.33], [6.97, 5.49, 16.37], [8.23, 7.4, 17.47], [8.23, 5.12, 18.52], [9.49, 7.03, 19.63], [6.96, 4.75, 20.67], [8.22, 6.66, 21.8], [8.22, -1.72, 2.2], [6.96, -3.62, 3.32], [9.49, -1.33, 4.38], [8.23, -3.23, 5.46], [8.23, -0.94, 6.52], [6.96, -2.84, 7.61], [9.52, -0.55, 8.66], [8.24, -2.4, 9.71], [8.24, -0.2, 10.8], [7.0, -2.18, 11.95], [8.25, -0.24, 13.18], [8.24, -2.54, 14.16], [9.5, -0.62, 15.31], [6.98, -2.89, 16.35], [8.23, -0.99, 17.47], [8.23, -3.26, 18.52], [9.49, -1.36, 19.63], [6.96, -3.64, 20.68], [8.22, -1.73, 21.8], [9.48, 2.47, 2.21], [8.22, 0.58, 3.34], [10.75, 2.86, 4.38], [9.5, 0.96, 5.48], [9.5, 3.25, 6.55], [8.24, 1.35, 7.63], [10.79, 3.64, 8.71], [9.52, 1.72, 9.8], [9.56, 3.98, 10.82], [8.25, 2.06, 11.99], [9.5, 3.95, 13.2], [9.5, 1.67, 14.2], [10.78, 3.58, 15.3], [8.24, 1.3, 16.37], [9.5, 3.21, 17.46], [9.49, 0.93, 18.53], [10.76, 2.84, 19.62], [8.22, 0.56, 20.68], [9.48, 2.47, 21.8]]}, "run_times": ["search for forms and paths on the learned potential PET-MAD, 2 runs (175 to 177 atoms): 218 to 1,984 s each on 16 vCPUs (AMD EPYC).", "r²SCAN relaxations of forms, paths and saddles in the DFT code, 10 runs (175 to 177 atoms): 303 to 504 s each on 16 vCPUs (AMD EPYC, Intel Xeon).", "search for forms and paths on the learned potential PET-MAD, 11 runs (107 to 177 atoms): 3 to 1,938 s each on 8 vCPUs (AMD EPYC).", "r²SCAN single point, with a search for lower electronic states, in the DFT code, 12 runs (107 to 177 atoms): 30 to 67 s each on one H200.", "r²SCAN single point, with a search for lower electronic states, in the DFT code, 4 runs (109 to 177 atoms): 38 to 59 s each on one H100.", "PBEsol stresses of the perfect crystal, for its lattice, in the DFT code (1 atoms): 4 s on 16 vCPUs (AMD EPYC).", "PBEsol single point, with a search for lower electronic states, in the DFT code, 4 runs (175 to 177 atoms): 25 to 28 s each on one H200.", "RPBE stresses of the perfect crystal, for its lattice, in the DFT code (1 atoms): 5 s on 16 vCPUs (AMD EPYC).", "RPBE single point, with a search for lower electronic states, in the DFT code, 5 runs (175 to 177 atoms): 25 to 41 s each on one H200.", "PBEsol single point, with a search for lower electronic states, in the DFT code (177 atoms): 25 s on one H100.", "r²SCAN single point, with a search for lower electronic states, in the DFT code, 2 runs (108 to 176 atoms): 371 to 789 s each on 16 vCPUs (AMD EPYC).", "PBEsol single point, with a search for lower electronic states, in the DFT code (176 atoms): 521 s on 16 vCPUs (AMD EPYC).", "RPBE single point, with a search for lower electronic states, in the DFT code (176 atoms): 469 s on 16 vCPUs (AMD EPYC).", "r²SCAN relaxations of forms, paths and saddles in the DFT code, 5 runs (107 to 109 atoms): 63 to 643 s each on 8 vCPUs (AMD EPYC).", "PBEsol single point, with a search for lower electronic states, in the DFT code, 5 runs (107 to 109 atoms): 311 to 353 s each on 8 vCPUs (AMD EPYC).", "RPBE single point, with a search for lower electronic states, in the DFT code, 5 runs (107 to 109 atoms): 325 to 378 s each on 8 vCPUs (AMD EPYC)."]}